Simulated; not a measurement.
{"material": "Pna2₁ CdP₂(100) on P4₂/nmc ZrO₂(100)", "family": "junctions of semiconductors and insulators", "design": {"substrate": "ZrO2 P4_2/nmc", "film": "CdP2", "fit": 1}, "method": "One abrupt interface between two stoichiometric slabs in vacuum, at 0 K, with the film strained to the substrate. Indices are on the axes of each space group's standard setting. Each crystal was relaxed beforehand in r²SCAN+rVV10 in VASP. The learned potential PET-MAD ranked its faces and endings, and with D3 chose the arrangement, and but for magnetic metals and some other magnets set the film's thinning and inner displacements and each slab's far face, which DFT holds as they are. r²SCAN+rVV10 in our DFT code (PAW, 480 eV, dipole correction) relaxed up to 6 Å on each side of the interface, and the same atoms of each slab alone, for up to three pairs of endings. The values are those of the pair with the highest work of separation less the cost of its two cuts, which is the potential's less what the bare slabs gain in DFT. Band edges are those of the unstrained bulk crystals in HSE06, plus any spin–orbit shift from r²SCAN in VASP, lined up by the atoms' potentials in each slab's middle, and followed to the interface along any field there.", "check_against_measurements": {"summary": "The valence offsets were compared with published measurements on 103 pairs, whatever face was measured, and the conduction offsets on 40, many of them derived from measured gaps. They were 0.91 and 0.93 eV off (root mean square). Half of the valence offsets were within 0.38 eV, but 19 missed by over 1 eV, and the worst by 3.9 eV. Sorted afterwards, those with a face that is said to be made neutral by a partly filled plane, or with a warning of a field, did no better than predicting no change, and those with a gap of over 6 eV were about 1.2 eV off. The work and the dipole are unchecked. About a fifth of the library was added after this comparison: most of its magnets, ordered alloys and semimetals, every crystal of over 24 atoms, and those with Pr, Nd or a noble gas.", "properties": {"valence offset": {"bar": "missed, with a mean error in a change of 0.92 eV, against a bar of 0.35 and 1.76 for predicting no change", "least_change_taken_as_resolved": "0.95 eV"}, "conduction offset": {"bar": "missed, with a mean error in a change of 0.70 eV, against a bar of 0.35 and 1.42 for predicting no change", "least_change_taken_as_resolved": "0.95 eV"}}}, "warnings": ["Nothing tests how far the two crystals would react in time, or whether this interface could be grown. Other faces, endings or oxygen contents can give very different values."], "substrate": {"formula": "ZrO2", "space_group": "P4_2/nmc", "lattice_lengths_A": [3.596, 3.596, 5.201], "face": "(100)", "cells_in_the_ending": 1, "outer_planes_before_relaxing": "ZrO₂, ZrO₂ at 1.8 Å", "on_the_relaxed_bare_face": "each element's outermost atom lies at a depth of 0.0 Å for O and 0.3 Å for Zr", "hse06_gap_eV": 5.69, "r2scan_rvv10_gap_without_spin_orbit_coupling_eV": 4.58, "spin_orbit_coupling_included": true, "bare_ionisation_energy_eV": 7.11, "bare_electron_affinity_eV": 1.42}, "film": {"formula": "CdP2", "space_group": "Pna2_1", "lattice_lengths_A": [9.919, 5.402, 5.17], "face": "(100)", "cells_in_the_ending": 1, "outer_planes_before_relaxing": "Cd, P at 0.3 Å, P₂ at 1.5 Å, P at 2.7 Å", "on_the_relaxed_bare_face": "each element's outermost atom lies at a depth of 0.0 Å for P and 0.3 Å for Cd", "note": "The lattice lengths are the unstrained crystal's, and the bare levels the strained film's.", "hse06_gap_eV": 2.12, "r2scan_rvv10_gap_without_spin_orbit_coupling_eV": 1.6, "spin_orbit_coupling_included": true, "bare_ionisation_energy_eV": 5.06, "bare_electron_affinity_eV": 2.94}, "fit": "2 cells of CdP₂(100) on 3 of ZrO₂(100), with [001] along [001], in 56.1 Å² and 147 atoms; the film is strained by +0.6% and −0.2% in the plane and −0.1% along its normal", "values": {"valence_offset_eV": 2.73, "conduction_offset_eV": -0.85, "work_of_separation_J_per_m2": 0.94, "shortest_distance_across_A": 2.2, "interface_dipole_eV": 0.68, "alignment": "straddling (type I), with the lower conduction edge in CdP₂ and the higher valence edge in CdP₂"}, "standard_errors": {}, "definitions": {"valence_offset_eV": "The film's valence edge less the substrate's.", "conduction_offset_eV": "The film's conduction edge less the substrate's.", "work_of_separation_J_per_m2": "The energy to part the interface into two relaxed slabs, with the film still strained.", "shortest_distance_across_A": "The shortest distance between an atom of the substrate and one of the film.", "interface_dipole_eV": "How far joining raises the film's levels against the substrate's, from where a common vacuum level puts them."}, "search": ["the learned potential PET-MAD, with D3's dispersion, relaxed 32 placings, and has a work of separation of 1.01 J/m² for this one", "ZrO₂ ends, before relaxing and in one cell of its face, in ZrO₂, ZrO₂ at 1.8 Å", "CdP₂ ends, before relaxing and in one cell of its face, in Cd, P at 0.3 Å, P₂ at 1.5 Å, P at 2.7 Å"], "other_endings": [], "bonding": "shortest distance across 2.20 Å (Cd–O, the film's atom first); contacts within 1.17 times their covalent radii and 0.7 Å of both atoms' shortest: Cd–O 3.6 per nm² at 2.20–2.41 Å, P–Zr 3.6 per nm² at 2.76–2.81 Å", "structure": {"cell_A": [[0.0, 5.201, 0.0], [-10.788, 0.0, 0.0], [0.0, 0.0, 51.2]], "symbols": "Zr O O Zr O O Zr O O Zr O O Zr O O Zr O O Zr O O Zr O O Zr O O Zr O O Zr O O Zr O O Zr O O Zr O O Zr O O Zr O O Zr O O Zr O O Zr O O Zr O O Zr O O Zr O O Zr O O Zr O O Zr O O Zr O O Zr O O Zr O O Zr O O Zr O O Zr O O Zr O O Zr O O Cd P P P P Cd Cd P P P P Cd Cd P P P P Cd Cd P P P P Cd Cd P P P P Cd Cd P P P P Cd Cd P P P P Cd Cd P P P P Cd", "substrate_atoms": 99, "positions_from_the_learned_potential_A": [[-7.19, 2.11, 6.99], [-5.39, 0.98, 6.65], [-5.39, 3.43, 6.7], [-5.39, 4.76, 8.25], [-7.19, 0.75, 8.51], [-7.19, 3.39, 8.54], [-7.19, 2.55, 10.47], [-5.39, 1.6, 10.47], [-5.4, 4.19, 10.32], [-5.39, 0.0, 12.16], [-7.19, 1.04, 12.16], [-7.19, 3.64, 12.16], [-7.19, 2.6, 13.96], [-5.39, 1.56, 13.96], [-5.39, 4.16, 13.96], [-5.39, 0.0, 15.75], [-7.19, 1.04, 15.75], [-7.19, 3.64, 15.75], [-7.19, 2.6, 17.55], [-5.39, 1.56, 17.55], [-5.39, 4.16, 17.55], [-5.39, 0.0, 19.35], [-7.19, 1.04, 19.35], [-7.19, 3.64, 19.35], [-7.19, 2.52, 21.03], [-5.36, 1.56, 21.18], [-5.3, 4.19, 21.16], [-5.4, 5.09, 23.09], [-7.19, 0.97, 22.88], [-7.19, 3.59, 22.77], [-7.22, 2.45, 24.41], [-5.36, 1.52, 24.69], [-5.98, 4.15, 24.81], [-3.6, 2.11, 6.99], [-1.8, 0.98, 6.65], [-1.8, 3.43, 6.7], [-1.8, 4.76, 8.25], [-3.59, 0.75, 8.51], [-3.6, 3.39, 8.54], [-3.59, 2.55, 10.47], [-1.8, 1.6, 10.47], [-1.8, 4.19, 10.32], [-1.8, 0.0, 12.16], [-3.6, 1.04, 12.16], [-3.6, 3.64, 12.16], [-3.6, 2.6, 13.96], [-1.8, 1.56, 13.96], [-1.8, 4.16, 13.96], [-1.8, 0.0, 15.75], [-3.6, 1.04, 15.75], [-3.6, 3.64, 15.75], [-3.6, 2.6, 17.55], [-1.8, 1.56, 17.55], [-1.8, 4.16, 17.55], [-1.8, 0.0, 19.35], [-3.6, 1.04, 19.35], [-3.6, 3.64, 19.35], [-3.59, 2.61, 21.1], [-1.8, 1.6, 21.1], [-1.86, 4.19, 21.21], [-1.74, 4.91, 23.16], [-3.48, 0.84, 23.11], [-3.68, 3.49, 23.09], [-3.39, 2.25, 24.66], [-1.65, 1.15, 25.02], [-1.75, 3.69, 24.84], [-0.0, 2.11, 6.99], [-8.99, 0.98, 6.65], [-8.99, 3.43, 6.7], [-8.99, 4.76, 8.25], [-10.79, 0.75, 8.51], [-0.0, 3.39, 8.54], [-10.78, 2.55, 10.47], [-8.99, 1.6, 10.47], [-8.99, 4.19, 10.32], [-8.99, 0.0, 12.16], [0.0, 1.04, 12.16], [0.0, 3.64, 12.16], [0.0, 2.6, 13.96], [-8.99, 1.56, 13.96], [-8.99, 4.16, 13.96], [-8.99, 0.0, 15.75], [0.0, 1.04, 15.75], [0.0, 3.64, 15.75], [0.0, 2.6, 17.55], [-8.99, 1.56, 17.55], [-8.99, 4.16, 17.55], [-8.99, 0.0, 19.35], [0.0, 1.04, 19.35], [0.0, 3.64, 19.35], [-10.79, 2.56, 21.06], [-9.0, 1.55, 21.12], [-9.05, 4.16, 21.13], [-8.97, 5.01, 23.05], [-0.01, 0.89, 23.01], [-0.02, 3.5, 22.93], [-10.61, 2.34, 24.6], [-8.9, 1.22, 24.73], [-8.95, 3.74, 24.63], [-3.59, 1.97, 44.26], [-1.74, 0.24, 44.55], [-0.4, 1.35, 43.26], [-2.74, 4.07, 43.12], [-1.22, 2.99, 42.01], [-10.19, 4.77, 41.67], [-2.08, 2.18, 39.78], [-3.92, 0.38, 39.44], [-0.08, 1.39, 38.31], [-3.03, 3.99, 38.21], [-9.95, 2.98, 37.07], [-1.02, 4.76, 36.75], [-3.71, 2.16, 34.82], [-1.86, 0.38, 34.49], [-0.33, 1.39, 33.36], [-2.78, 4.0, 33.26], [-1.23, 2.98, 32.12], [-10.17, 4.78, 31.78], [-2.11, 2.12, 29.95], [-3.94, 0.38, 29.59], [-0.11, 1.42, 28.5], [-2.99, 3.99, 28.43], [-10.11, 3.0, 27.24], [-1.17, 4.89, 26.86], [-8.98, 1.97, 44.26], [-7.13, 0.24, 44.55], [-5.79, 1.35, 43.26], [-8.14, 4.07, 43.12], [-6.62, 2.99, 42.01], [-4.79, 4.77, 41.67], [-7.47, 2.18, 39.78], [-9.32, 0.38, 39.44], [-5.47, 1.39, 38.31], [-8.42, 3.99, 38.21], [-4.56, 2.98, 37.07], [-6.41, 4.76, 36.75], [-9.11, 2.16, 34.82], [-7.25, 0.38, 34.49], [-5.72, 1.39, 33.36], [-8.17, 4.0, 33.26], [-6.63, 2.98, 32.12], [-4.78, 4.78, 31.78], [-7.49, 2.23, 29.82], [-9.29, 0.38, 29.52], [-5.43, 1.43, 28.41], [-8.45, 4.01, 28.18], [-4.38, 2.93, 27.2], [-6.25, 4.77, 26.89]], "relaxed_positions_A": [[-7.19, 2.11, 6.99], [-5.39, 0.98, 6.65], [-5.39, 3.43, 6.7], [-5.39, 4.76, 8.25], [-7.19, 0.75, 8.51], [-7.19, 3.39, 8.54], [-7.19, 2.55, 10.47], [-5.39, 1.6, 10.47], [-5.4, 4.19, 10.32], [-5.39, 0.0, 12.16], [-7.19, 1.04, 12.16], [-7.19, 3.64, 12.16], [-7.19, 2.6, 13.96], [-5.39, 1.56, 13.96], [-5.39, 4.16, 13.96], [-5.39, 0.0, 15.75], [-7.19, 1.04, 15.75], [-7.19, 3.64, 15.75], [-7.19, 2.6, 17.55], [-5.39, 1.56, 17.55], [-5.39, 4.16, 17.55], [-5.39, 0.0, 19.35], [-7.19, 1.04, 19.35], [-7.19, 3.64, 19.35], [-7.19, 2.53, 21.05], [-5.36, 1.58, 21.15], [-5.3, 4.21, 21.17], [-5.4, 5.1, 23.11], [-7.19, 0.99, 22.87], [-7.18, 3.61, 22.78], [-7.21, 2.46, 24.43], [-5.36, 1.52, 24.66], [-5.97, 4.15, 24.82], [-3.6, 2.11, 6.99], [-1.8, 0.98, 6.65], [-1.8, 3.43, 6.7], [-1.8, 4.76, 8.25], [-3.59, 0.75, 8.51], [-3.6, 3.39, 8.54], [-3.59, 2.55, 10.47], [-1.8, 1.6, 10.47], [-1.8, 4.19, 10.32], [-1.8, 0.0, 12.16], [-3.6, 1.04, 12.16], [-3.6, 3.64, 12.16], [-3.6, 2.6, 13.96], [-1.8, 1.56, 13.96], [-1.8, 4.16, 13.96], [-1.8, 0.0, 15.75], [-3.6, 1.04, 15.75], [-3.6, 3.64, 15.75], [-3.6, 2.6, 17.55], [-1.8, 1.56, 17.55], [-1.8, 4.16, 17.55], [-1.8, 0.0, 19.35], [-3.6, 1.04, 19.35], [-3.6, 3.64, 19.35], [-3.59, 2.62, 21.12], [-1.8, 1.63, 21.05], [-1.86, 4.21, 21.21], [-1.75, 4.91, 23.19], [-3.47, 0.9, 23.06], [-3.66, 3.53, 23.11], [-3.38, 2.25, 24.68], [-1.66, 1.12, 24.99], [-1.74, 3.67, 24.85], [-0.0, 2.11, 6.99], [-8.99, 0.98, 6.65], [-8.99, 3.43, 6.7], [-8.99, 4.76, 8.25], [-10.79, 0.75, 8.51], [-0.0, 3.39, 8.54], [-10.78, 2.55, 10.47], [-8.99, 1.6, 10.47], [-8.99, 4.19, 10.32], [-8.99, 0.0, 12.16], [0.0, 1.04, 12.16], [0.0, 3.64, 12.16], [0.0, 2.6, 13.96], [-8.99, 1.56, 13.96], [-8.99, 4.16, 13.96], [-8.99, 0.0, 15.75], [0.0, 1.04, 15.75], [0.0, 3.64, 15.75], [0.0, 2.6, 17.55], [-8.99, 1.56, 17.55], [-8.99, 4.16, 17.55], [-8.99, 0.0, 19.35], [0.0, 1.04, 19.35], [0.0, 3.64, 19.35], [-10.79, 2.56, 21.08], [-9.0, 1.55, 21.1], [-9.04, 4.16, 21.13], [-8.98, 5.01, 23.06], [-0.02, 0.92, 22.98], [-0.02, 3.53, 22.94], [-10.62, 2.34, 24.59], [-8.9, 1.21, 24.71], [-8.96, 3.73, 24.63], [-3.64, 1.92, 44.32], [-1.79, 0.19, 44.61], [-0.44, 1.29, 43.31], [-2.79, 4.01, 43.17], [-1.27, 2.93, 42.07], [-10.23, 4.71, 41.72], [-2.12, 2.13, 39.83], [-3.97, 0.33, 39.5], [-0.12, 1.34, 38.37], [-3.07, 3.94, 38.26], [-10.0, 2.92, 37.13], [-1.06, 4.71, 36.8], [-3.76, 2.11, 34.88], [-1.9, 0.33, 34.55], [-0.37, 1.33, 33.41], [-2.82, 3.94, 33.31], [-1.28, 2.93, 32.18], [-10.21, 4.72, 31.84], [-2.14, 2.07, 29.99], [-3.99, 0.33, 29.62], [-0.14, 1.38, 28.52], [-3.0, 3.96, 28.46], [-10.09, 2.93, 27.24], [-1.16, 4.82, 26.89], [-9.03, 1.92, 44.32], [-7.18, 0.19, 44.61], [-5.84, 1.29, 43.31], [-8.18, 4.01, 43.17], [-6.66, 2.93, 42.07], [-4.84, 4.71, 41.72], [-7.51, 2.13, 39.83], [-9.36, 0.33, 39.5], [-5.52, 1.34, 38.37], [-8.47, 3.94, 38.26], [-4.61, 2.92, 37.13], [-6.46, 4.71, 36.8], [-9.15, 2.11, 34.88], [-7.3, 0.33, 34.55], [-5.77, 1.33, 33.41], [-8.22, 3.94, 33.31], [-6.67, 2.93, 32.18], [-4.82, 4.72, 31.84], [-7.53, 2.19, 29.87], [-9.34, 0.33, 29.55], [-5.46, 1.39, 28.43], [-8.47, 3.96, 28.21], [-4.39, 2.88, 27.22], [-6.28, 4.71, 26.93]], "largest_force_eV_per_A": 0.062}, "run_times": ["structure search with the learned potential PET-MAD and D3 (147 atoms): 372 s on 16 vCPUs (AMD EPYC).", "r²SCAN+rVV10 potentials and edges of a bulk crystal in our DFT code, 2 runs (6 to 12 atoms): 4 to 7 s each on 16 vCPUs (AMD EPYC).", "HSE06 band edges of a bulk crystal in our DFT code, 2 runs (6 to 12 atoms): 6 to 13 s each on 16 vCPUs (AMD EPYC).", "r²SCAN+rVV10 relaxation of a slab in our DFT code, 3 runs (48 to 147 atoms): 41 to 507 s each on 16 vCPUs (AMD EPYC).", "r²SCAN+rVV10 single point of a slab in our DFT code, 3 runs (48 to 147 atoms): 21 to 129 s each on 16 vCPUs (AMD EPYC)."]}